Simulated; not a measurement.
{"series": "Adsorption of the compounds MF3 on hydroxylated α-Al₂O₃(0001), with 15.3 bridging OH per nm²", "what_changes": "the central atom M", "about": "These values are gathered from the members' own records, and the series may have further members that aren't given here. A pair of members is compared in the methods that have both. The methods disagree on it if two put it in opposite orders, each by more than any stated margin, and it's otherwise too close to tell if one is within that margin. Signs are counted likewise. A percentage is null where the mean size is within the margin. Agreement between methods doesn't show that they're right.", "quantities": [{"quantity": "adsorption energy, in eV", "methods_and_checks": ["Plane-wave PAW DFT, with one adsorbate in a periodic slab's cell. A learned potential proposed the poses, r²SCAN+rVV10 relaxed the best, and the other functionals took its lowest structure, which they relaxed again on metals and left as it was elsewhere, so another form may be lower in them. Each value is for the lowest structure found in which the adsorbate stays whole, counted from the clean slab and the free adsorbate, and is negative for binding. A member that reacted in every start, or in effect in its lowest structure, is missing. Reactions weren't searched for and no barrier was calculated, so a member with no remark on a lower product may be only metastable too. Members can also differ in their cell, as each one's coverage shows, and unlike surfaces in their slab's thickness and in how fully they're ended."], "members": [{"member": "BF3", "note": "0.7 per nm²; B bonded to the surface's O at 1.54 Å, hydrogen-bonded; its class is unchecked against measurements", "r²SCAN+rVV10": -1.59, "rev-vdW-DF2": -1.41, "RPBE-D3": -1.27, "HSE06-D3": -1.48, "ωB97M-V": -1.55}, {"member": "NF3", "note": "0.7 per nm²; no bond to the surface; its class is unchecked against measurements", "r²SCAN+rVV10": -0.25, "rev-vdW-DF2": -0.19, "RPBE-D3": -0.17, "HSE06-D3": -0.18, "ωB97M-V": -0.24}, {"member": "AlF3", "note": "0.7 per nm²; Al bonded to the surface's O at 1.82 Å, hydrogen-bonded; counted from the monomer, though its vapour can be largely dimers; its class is unchecked against measurements", "r²SCAN+rVV10": -2.88, "rev-vdW-DF2": -2.57, "RPBE-D3": -2.48, "HSE06-D3": -2.86, "ωB97M-V": -2.8}, {"member": "PF3", "note": "0.7 per nm²; hydrogen-bonded; its class is unchecked against measurements", "r²SCAN+rVV10": -0.5, "rev-vdW-DF2": -0.41, "RPBE-D3": -0.42, "HSE06-D3": -0.49, "ωB97M-V": -0.48}, {"member": "ClF3", "note": "0.7 per nm²; Cl partly bonded to the surface's O at 2.17 Å, hydrogen-bonded; its class is unchecked against measurements", "r²SCAN+rVV10": -1.21, "rev-vdW-DF2": -1.24, "RPBE-D3": -1.11, "HSE06-D3": -0.92, "ωB97M-V": -0.79}, {"member": "GaF3", "note": "0.7 per nm²; Ga bonded to the surface's O at 1.89 Å, hydrogen-bonded; its class is unchecked against measurements", "r²SCAN+rVV10": -2.69, "rev-vdW-DF2": -2.34, "RPBE-D3": -2.22, "HSE06-D3": -2.62, "ωB97M-V": -2.6}, {"member": "BrF3", "note": "0.7 per nm²; Br bonded to the surface's O at 2.20 Å, hydrogen-bonded; its class is unchecked against measurements", "r²SCAN+rVV10": -1.53, "rev-vdW-DF2": -1.53, "RPBE-D3": -1.44, "HSE06-D3": -1.37, "ωB97M-V": -1.21}], "agreement": {"margin": 0.05, "all methods": {"on_each_member's_sign": {"agree": 7, "disagree": 0}, "on_each_pair's_order": {"agree": 20, "disagree": 1}}, "rev-vdW-DF2 against r²SCAN+rVV10": {"on_each_member's_sign": {"agree": 7, "disagree": 0}, "on_each_pair's_order": {"agree": 20, "disagree": 1}, "mean_difference": 0.137, "mean_absolute_difference_as_percent_of_the_mean_size": 9.6, "mean_absolute_difference_in_changes_between_members_as_percent_of_their_mean_size": 14.9}, "RPBE-D3 against r²SCAN+rVV10": {"on_each_member's_sign": {"agree": 7, "disagree": 0}, "on_each_pair's_order": {"agree": 20, "disagree": 1}, "mean_difference": 0.22, "mean_absolute_difference_as_percent_of_the_mean_size": 14.5, "mean_absolute_difference_in_changes_between_members_as_percent_of_their_mean_size": 16.1}, "HSE06-D3 against r²SCAN+rVV10": {"on_each_member's_sign": {"agree": 7, "disagree": 0}, "on_each_pair's_order": {"agree": 21, "disagree": 0}, "mean_difference": 0.104, "mean_absolute_difference_as_percent_of_the_mean_size": 6.9, "mean_absolute_difference_in_changes_between_members_as_percent_of_their_mean_size": 9.2}, "ωB97M-V against r²SCAN+rVV10": {"on_each_member's_sign": {"agree": 7, "disagree": 0}, "on_each_pair's_order": {"agree": 21, "disagree": 0}, "mean_difference": 0.14, "mean_absolute_difference_as_percent_of_the_mean_size": 9.2, "mean_absolute_difference_in_changes_between_members_as_percent_of_their_mean_size": 14.9}}}]}